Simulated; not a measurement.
{"material": "amorphous Al₅₈Si₃₇La₅ oxynitride with 40% N", "family": "silicate, aluminate and oxynitride glasses", "design": {"Al": 58, "Mg": 0, "Sr": 0, "La": 5, "Y": 0, "Sc": 0, "Ta": 0, "Ti": 0, "nitrogen": 40}, "nominal_atomic_percent": {"Al": 24.12, "Si": 15.39, "La": 2.08, "O": 35.04, "N": 23.36}, "method": "One small cell of this glass, which a learned potential quenched from the melt. r²SCAN in the DFT code relaxed the atoms without spin, in a cell whose volume the potential had set, and HSE06 was run on the result. A gap lies between a cell's highest filled and lowest empty levels at Γ, so tail and defect states count. The formation energy is from the elements' crystals and O₂ and N₂ molecules, with no correction. The quench is many orders of magnitude faster than any real melt's, and the glass has no hydrogen or pores, so a deposited film may be denser or lighter. This composition may crystallise, unmix or lose nitrogen when it is really melted.", "check_against_measurements": "None of these values has been checked against measurements.", "atoms_in_the_cell": {"Al": 18, "La": 2, "N": 18, "O": 27, "Si": 12}, "shows_crystalline_order": false, "formation_energy_ev_per_atom": -2.274, "r2scan_gap_ev": 2.987, "hse06_gap_ev": 4.044, "relaxation": {"converged": true, "steps": 7, "energy_change_ev": -0.107, "largest_force_left_ev_per_angstrom": 0.022}, "structure_from_the_learned_potential": {"cubic_cell_side_angstrom": 9.739, "positions_angstrom": {"Al": [[8.18, 5.356, 7.99], [5.191, 0.454, 9.081], [8.384, 8.592, 8.408], [4.02, 1.452, 6.473], [7.084, 3.859, 4.714], [2.556, 5.708, 6.213], [0.155, 5.819, 3.945], [7.025, 3.007, 1.528], [1.439, 8.052, 4.905], [1.992, 5.139, 9.27], [3.967, 3.724, 4.506], [7.169, 2.233, 7.605], [8.075, 7.14, 5.426], [5.761, 8.909, 4.943], [1.136, 0.373, 7.684], [2.208, 1.063, 0.641], [3.416, 0.715, 3.513], [1.724, 3.558, 2.448]], "La": [[5.507, 5.467, 2.326], [0.655, 3.098, 6.194]], "N": [[8.709, 7.171, 7.164], [1.901, 1.655, 2.436], [5.188, 2.139, 7.836], [0.716, 4.146, 0.766], [1.295, 5.687, 7.61], [7.006, 7.752, 2.733], [5.998, 0.367, 1.072], [5.44, 4.775, 4.919], [1.94, 8.282, 6.662], [4.8, 9.29, 3.467], [4.074, 6.628, 6.638], [7.234, 0.431, 8.373], [4.028, 8.723, 8.678], [0.943, 1.561, 9.148], [8.221, 8.611, 0.473], [8.597, 3.467, 8.256], [7.638, 2.457, 5.796], [8.335, 1.934, 0.874]], "O": [[4.519, 9.398, 6.222], [6.542, 5.382, 7.349], [3.807, 1.623, 0.122], [3.395, 4.115, 2.859], [2.606, 6.594, 0.281], [6.301, 7.28, 5.518], [9.613, 9.188, 2.506], [1.839, 6.344, 4.662], [2.318, 1.385, 6.81], [8.287, 5.347, 4.833], [0.641, 4.145, 3.695], [9.486, 1.385, 4.204], [2.786, 4.039, 5.777], [3.34, 4.086, 8.977], [6.518, 3.22, 3.167], [8.811, 6.061, 9.458], [4.002, 1.937, 4.725], [7.756, 4.656, 1.575], [9.471, 6.511, 2.192], [0.489, 8.608, 8.557], [1.92, 9.512, 4.066], [5.616, 3.545, 0.522], [9.509, 7.599, 4.53], [4.742, 7.616, 1.324], [2.573, 9.152, 1.136], [7.411, 9.486, 5.166], [9.476, 0.653, 6.588]], "Si": [[5.724, 8.777, 2.145], [3.4, 7.993, 0.382], [3.664, 8.207, 7.108], [5.542, 5.921, 6.18], [4.476, 2.993, 9.198], [8.383, 0.996, 5.396], [9.138, 5.284, 1.066], [7.571, 0.454, 0.388], [8.52, 8.048, 2.018], [9.509, 2.705, 9.568], [0.744, 0.604, 3.176], [0.699, 7.293, 7.544]]}}, "structure_relaxed_by_dft": {"cubic_cell_side_angstrom": 9.739, "positions_angstrom": {"Al": [[8.182, 5.351, 7.989], [5.217, 0.449, 9.059], [8.384, 8.593, 8.415], [4.032, 1.46, 6.473], [7.072, 3.857, 4.716], [2.565, 5.707, 6.198], [0.15, 5.821, 3.957], [7.023, 2.984, 1.547], [1.447, 8.049, 4.911], [2.003, 5.141, 9.252], [3.958, 3.722, 4.498], [7.171, 2.226, 7.611], [8.072, 7.159, 5.426], [5.768, 8.902, 4.926], [1.159, 0.319, 7.653], [2.198, 1.068, 0.639], [3.403, 0.717, 3.516], [1.707, 3.575, 2.452]], "La": [[5.515, 5.489, 2.333], [0.676, 3.091, 6.301]], "N": [[8.711, 7.166, 7.164], [1.891, 1.665, 2.436], [5.19, 2.138, 7.848], [0.724, 4.151, 0.761], [1.294, 5.667, 7.59], [6.999, 7.777, 2.722], [6.002, 0.353, 1.049], [5.424, 4.78, 4.931], [1.936, 8.285, 6.67], [4.785, 9.281, 3.462], [4.071, 6.623, 6.666], [7.241, 0.438, 8.379], [4.025, 8.741, 8.683], [0.958, 1.572, 9.101], [8.238, 8.624, 0.47], [8.6, 3.462, 8.247], [7.642, 2.459, 5.804], [8.338, 1.93, 0.866]], "O": [[4.524, 9.395, 6.219], [6.542, 5.361, 7.352], [3.793, 1.646, 0.141], [3.379, 4.126, 2.859], [2.585, 6.616, 0.243], [6.299, 7.278, 5.535], [9.608, 9.184, 2.515], [1.857, 6.349, 4.649], [2.34, 1.364, 6.811], [8.28, 5.364, 4.825], [0.626, 4.155, 3.688], [9.451, 1.401, 4.172], [2.784, 4.033, 5.779], [3.36, 4.106, 8.972], [6.486, 3.22, 3.175], [8.805, 6.046, 9.459], [4.01, 1.939, 4.723], [7.774, 4.636, 1.6], [9.459, 6.515, 2.192], [0.502, 8.585, 8.569], [1.899, 9.531, 4.085], [5.629, 3.533, 0.516], [9.521, 7.584, 4.548], [4.728, 7.619, 1.323], [2.562, 9.156, 1.133], [7.428, 9.471, 5.168], [9.5, 0.652, 6.561]], "Si": [[5.709, 8.789, 2.129], [3.394, 7.999, 0.38], [3.667, 8.21, 7.113], [5.538, 5.923, 6.199], [4.472, 2.993, 9.213], [8.39, 1.003, 5.394], [9.142, 5.286, 1.071], [7.578, 0.452, 0.378], [8.524, 8.042, 2.006], [9.513, 2.693, 9.558], [0.725, 0.61, 3.179], [0.694, 7.277, 7.551]]}}, "run_times": ["a learned potential's quench at 7 K/ps in LAMMPS, 4 melts to a run, 4 runs (399 atoms): 3,463 to 5,687 s each on 4 vCPUs (AMD EPYC, Intel Xeon).", "a learned potential's quench of 6 small cells in LAMMPS (77 atoms): 258 s on 4 vCPUs (AMD EPYC).", "r²SCAN relaxation, 6 runs (77 to 82 atoms): 13 to 50 s each on 16 vCPUs (AMD EPYC, Intel Xeon).", "r²SCAN single point, 6 runs (77 to 82 atoms): 6 to 18 s each on 16 vCPUs (AMD EPYC, Intel Xeon).", "HSE06 single point, 6 runs (77 to 82 atoms): 11 to 38 s each on 16 vCPUs (AMD EPYC, Intel Xeon)."]}